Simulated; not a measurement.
{"formula": "Au4AlP10", "space_group": "R3m", "property": "Bader charges", "method": {"name": "r²SCAN, with Bader's analysis of the density", "program": "our DFT code", "known_error": "In our tests on over 100 crystals, our DFT code's and VASP's mean charges of an element differed by 0.01 e in the median, and by about 0.3 e at most, in perchlorates, where our DFT code's match a calculation with all the electrons."}, "notes": ["Sites are numbered by element in the order of the structure's list, and are given only where an element's atoms differ by 0.05 e or more.", "A Bader charge is not an oxidation state: in a salt it's usually smaller, and in an alloy it also counts how the atoms share the space.", "Our own script averages the atoms' charges, and gives any maximum of the density on a bond between two like atoms of a non-metal or metalloid to those atoms.", "Electrons between the atoms, as in an electride, count as an atom's unless the density has a maximum there.", "The values leave out spin–orbit coupling."], "structure": {"cell": {"a": 7.303, "c": 18.31}, "sites": [["Au", "3a", 0, 0, 0], ["Au", "9b", 0.1273, 0.8727, 0.4696], ["Al", "3a", 0, 0, 0.5861], ["P", "3a", 0, 0, 0.1285], ["P", "9b", 0.1637, 0.8363, 0.3285], ["P", "9b", 0.1693, 0.8307, 0.8335], ["P", "9b", 0.1739, 0.8261, 0.953]], "relaxed_in": "r²SCAN", "starting_structure": "a guess, made by putting other elements into another crystal's structure, and relaxing or resizing it with learned potentials"}, "values": {"mean_charges_e": {"Au": -0.3, "Al": 2.02, "P": -0.08}, "charges_of_unlike_sites_e": {"Au1": -0.23, "Au2": -0.32, "P1": 0.01, "P2": -0.35, "P3": 0.09, "P4": -0.02}, "mean_basin_volumes_Å3": {"Au": 22.8, "Al": 7.0, "P": 18.4}}, "ground_state": {"method": "r²SCAN", "program": "our DFT code", "energy_above_hull_meV_per_atom": 36, "magnetic_order": "none"}, "run_times": {"this_property": ["Our DFT code, r²SCAN single point with Bader charges (15 atoms, 7×7×7 k-mesh): 18 s on 16 vCPUs (AMD EPYC)."]}}